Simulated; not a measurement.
{"film": "amorphous In–Ga–Zn oxide (In:Ga:Zn = 10:1:1)", "defect": "one F in place of an O", "series": "F atoms in place of O in amorphous In–Ga–Zn oxide (In:Ga:Zn = 10:1:1), from site to site", "method": "Plane-wave PAW DFT in our DFT code, at the one k-point (¼, ¼, ¼) and at the film's own fixed lattice. r²SCAN found the structures, with the middle of a smooth cutoff at 330 eV in the searches and then at 540 eV. HSE06, DD-PBE0 and HISS are single points at those structures, at 510 eV. DD-PBE0 has 1/ε∞ = 0.25 of exact exchange, by the film's calculated ε∞, and HISS is a double range-separated hybrid. An even number of electrons was relaxed without spin, and then tested for a lower magnetic state in r²SCAN, but not in the hybrids. \"HSE06, relaxed\" is no single point, but has each structure converged again in HSE06. At each charge DFT relaxed starting structures about the site. Where a first round of those gave a form of the wanted sort, with an even number of electrons, a learned potential proposed more. The lowest form of that sort was taken, which needn't be the lowest in the cell. Where hops were searched, it then settled, step by step, into any lower minimum that it reaches with its charge kept, either over less than 0.2 eV or, if that minimum is no hop away, by a way no higher than its lowest hop. The film wasn't annealed about it. At +1 it's the ion F⁻ at the chosen O's site, or within 2.5 Å of it. At −1, r²SCAN searched for a form that traps two further electrons on metals, of which one lies within 4.2 Å of that site or of the ion. Where there is none, or the level (+1/−1) lies over the conduction edge, it's a shallow donor as far as this search shows, and any such trap is at most metastable. Its starts had the ion at or beside its site, so that form and level are for an ion that has had no time to diffuse away. Parting into a neutral vacancy and a distant ion is often lower, and is estimated apart, where both were calculated. That adds the vacancy's formation energy to that of the added ion that is its cell's lowest in r²SCAN, with no interaction or barrier. Charge 0 wasn't searched, since all three traps of one electron that we tested gave it to the band in a larger cell. A hop moves the defect by over 1.5 Å, or changes which anions are bonded to each other. It keeps its charge all the way, and in r²SCAN has a barrier back of at least 0.15 eV. Ways on which the charge leaves for a band weren't aimed at, and don't count. A move of under 2.5 Å counts only if the ion both loses a metal and gains one. Changing places with an O was hardly searched. A hop may only cross the void that it's in, and leaving that can take several times as much, so the lowest doesn't show how mobile it is. Its hops were aimed at places between the film's atoms. Most leave its own site vacant, though an O may move in. Those by way of a second vacancy, which may be far lower, weren't searched. A hop's barrier is r²SCAN's highest saddle over the start, with no zero-point energy or correction for images. Where it has several, those within 0.1 eV of that one were tested too, and some lower ones, as where its prefactor is large. Its rate adds the waiting time over any of them that lengthens the wait by a quarter or more in some method. An untested one may still be the slowest. A rate is along that one way, and counts no time in any minimum but the start. A hop's end may fall further. A single hop may be undone, so these aren't the activation energies of diffusion. Climbing-image nudged elastic bands (NEBs) ran towards the likeliest neighbouring minima. A saddle was sought at each hump, and any that converged was relaxed down both sides, until saddles, or NEBs with no hump, joined the two ends, or a few rounds had run. The lowest hops found are given, with each sort of end in turn. Rates are from harmonic transition-state theory with quantum modes and no thermal expansion, times Skodje and Truhlar's tunnelling factor for a parabolic barrier. A prefactor is one saddle's rate divided by exp(−barrier/kT), so it includes the zero-point energy, which the barrier leaves out. Every method's rate has r²SCAN's prefactor, in which any other mode within 15 cm⁻¹ of zero counts as 15. The modes are the whole cell's, at the lower cutoff. Structures and charges are r²SCAN's. A way that was still unjoined after a few rounds of NEBs was dropped, unless those put it under every joined hop, in which case more were run. In, Ga and Zn count as bonded to O, F or N within 2.65, 2.35 and 2.5 Å, and to Cl within 0.35 more. Two anions are bonded within 2.1 Å, or 2.3 with Cl. A metal's count of O leaves out an added O₂. Its bond to O is broken or made if it passes that length by 0.15 Å on both sides.", "film's_making": "The film is modelled by 7 cubic, periodic and stoichiometric cells of 177 atoms, with no surface and no hydrogen of their own. A learned potential cooled each from a melt, at 30 K/ps from 1,900 to 700 K, at no pressure. Most compositions were cooled more slowly, but those like this one then tend to crystallise. 1 more of this film's cells was dropped for beginning to crystallise. r²SCAN relaxed the cells to zero pressure, though a cube keeps a shear stress of about 1 GPa, and aged them: it put a vacancy (neutral, and +2) or a proton at each O, or a hydride beside each metal atom, relaxed, undid that and relaxed again, and kept any form that was over 0.04 eV lower with no O–O or metal–metal bond. A wider search can still find lower ones. A sputtered or ALD film isn't made so, and its structure may differ.", "known_errors": "At 14 sites of seven such defects in two compositions, r²SCAN's search was repeated with about twice the starts and paths. Two, of F and Cl in an O's place, found lower starts and hadn't ended. Of the others' 14 lowest barriers, eight stayed within 0.05 eV, and six fell, by 3 to 23%, so a lower hop is often missed. Converged again in cells four times as large, in r²SCAN at the lower cutoff, 13 barriers moved by 0.06 eV (root mean square; 4% of their mean), and one of them by about 20%. Another, which moves 26 atoms, didn't converge there. At the same structures, 94 r²SCAN barriers, none of them O₂'s, differed in VASP by 0.05 eV (root mean square; 4% of their mean), and the oxide ion's by 9%. Against the RPA at the same structures, 131 barriers of F, Cl, N₂ and the oxide ion differed by 8% in r²SCAN, 4% in HSE06, 5% in DD-PBE0 and 14% in HISS (root mean squares, over their mean of 1.3 eV). These defects' prefactors weren't tested, and nor was the harmonic approximation.", "lab_check": "We know of no measured barrier or rate that is surely this defect's, so these values are unchecked.", "cell": {"atoms": "In60 Ga6 Zn6 O105", "side_Å": 13.31, "film's_density_g/cm³": 6.57}, "site": "cell 2, site 77 (In2GaZn), an O that was chosen at random, apart from its cell's others", "charges": [{"charge": "+1", "start": {"it_is": "a fluoride ion", "its_anions": [{"atom": "F", "its_metals_(and_how_many_O_each_has)": "Zn at 2.18 Å (4 O), In at 2.20 Å (5 O), In at 2.33 Å (4 O)", "Bader_charge_e": -0.8}]}, "search": "18 relaxations at neighbouring places, 14 NEBs and 12 saddles, some of which may be the same", "hops": [{"hop": "F changes places with an O", "its_move_Å": 3.1, "its_metals": {"kept": "In", "lost": "InZn", "gained": "InZn"}, "from_its_site_at_the_start_and_the_end_Å": [0.4, 2.8], "an_O_ends_within_1_Å_of_where_it_was": true, "saddles_on_the_way": 2, "film's_change": {"furthest_move": "F by 3.10 Å", "move_over_0.5_Å": "1 F and 2 O", "bonds_broken": "1 In–O", "bonds_made": "2 In–O and 1 Zn–O"}, "saddle": {"its_unstable_mode_moves_most": "O", "its_anions": [{"atom": "F", "its_metals_(and_how_many_O_each_has)": "Zn at 1.96 Å (5 O), In at 2.14 Å (4 O), In at 2.16 Å (6 O)", "Bader_charge_e": -0.79}], "moving_O's_metals": "Ga at 1.82 Å (4 O), In at 2.09 Å (4 O), In at 2.61 Å (6 O)", "atoms_within_3.5_Å_of_the_moving_O_xyz": "O 0.00 0.00 0.00; Ga 1.54 -0.96 -0.12; In -1.77 0.72 -0.86; F -1.83 0.83 1.27; In 1.03 1.93 1.42; O 1.83 -0.40 -1.89; O 2.42 -0.44 1.39; O -0.56 0.85 -2.74; Zn -1.02 -2.67 0.81; In 1.24 1.79 -2.18; O 1.31 -2.80 -0.04; O 0.90 2.93 -0.46; In 0.24 -1.12 -3.11; O 0.02 -2.36 2.41; O 0.59 0.91 3.22", "imaginary_wavenumber_cm⁻¹": 175}, "end": {"it_is": "a fluoride ion", "its_anions": [{"atom": "F", "its_metals_(and_how_many_O_each_has)": "In at 2.14 Å (4 O), Zn at 2.29 Å (5 O), In at 2.32 Å (6 O)", "Bader_charge_e": -0.81}]}, "end_over_the_start_eV": {"r²SCAN": -0.1, "HSE06": -0.11, "DD-PBE0": -0.11, "HISS": -0.11, "HSE06, relaxed": -0.11}, "barrier_eV": {"r²SCAN": 2.36, "HSE06": 2.4, "DD-PBE0": 2.4, "HISS": 2.47, "HSE06, relaxed": 2.39}, "barrier's_range_across_methods": {"eV": 0.1, "percent_of_their_mean": 4}, "zero-point_change_eV": 0.0, "rates": {"100 °C": {"prefactor_THz": 18.0, "log10_of_the_rate_per_second": {"r²SCAN": -18.7, "HSE06": -19.2, "DD-PBE0": -19.2, "HISS": -20.1, "HSE06, relaxed": -19.1}, "range_in_decades": 1.4}, "250 °C": {"prefactor_THz": 20.0, "log10_of_the_rate_per_second": {"r²SCAN": -9.5, "HSE06": -9.8, "DD-PBE0": -9.8, "HISS": -10.5, "HSE06, relaxed": -9.7}, "range_in_decades": 1.0}, "400 °C": {"prefactor_THz": 21.0, "log10_of_the_rate_per_second": {"r²SCAN": -4.4, "HSE06": -4.6, "DD-PBE0": -4.7, "HISS": -5.1, "HSE06, relaxed": -4.6}, "range_in_decades": 0.8}}}], "barriers_of_the_other_hops_that_were_found,_in_r²SCAN_at_the_lower_cutoff_eV": [2.58, 2.9, 2.97, 3.58], "notes": ["r²SCAN's search also met a minimum 0.28 eV under the start, with the defect 3.7 Å away and 2 of the atoms moved by over 0.5 Å."]}], "note_on_the_runs": "A run of rough relaxations has up to four, with the time of all and the steps of the longest.", "run_times": ["rough r²SCAN relaxations of a search, in our DFT code, 5 runs (177 atoms): 601 to 3,923 s each on 4 vCPUs (AMD EPYC, Intel Xeon).", "rough r²SCAN bands, with their saddles and descents, in our DFT code, 14 runs (177 atoms): 248 to 3,276 s each on 4 vCPUs (AMD EPYC, Intel Xeon).", "r²SCAN saddle search and single point, in our DFT code (177 atoms): 534 s on 8 vCPUs (Intel Xeon).", "single points in HSE06, DD-PBE0, HISS, with the search for lower states, in our DFT code, 2 runs (177 atoms): 47 to 53 s each on one H100.", "HSE06 saddle search and single point, in our DFT code (177 atoms): 41 s on one H100.", "r²SCAN relaxation and single point, in our DFT code (177 atoms): 399 s on 8 vCPUs (Intel Xeon).", "HSE06 relaxation and single point, in our DFT code (177 atoms): 23 s on one H100.", "the whole cell's rough r²SCAN force constants, by finite differences, in our DFT code, 2 runs (177 atoms): 240 to 250 s each on one H100."]}